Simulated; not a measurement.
{"material": "Amm2 BaTiO₃(100) on I4/mmm Pr₂O₂Te(102)", "family": "junctions of semiconductors and insulators", "design": {"substrate": "Pr2O2Te", "film": "BaTiO3 Amm2", "fit": 1}, "method": "Our DFT code. r²SCAN+rVV10 with PAW at 480 eV and a dipole correction, on two stoichiometric slabs that meet at one interface, in vacuum. A metal's slab is about 12 Å thick, and another's about 18 to 22 Å, or less in the densest crystals. The learned potential PET-MAD, with D3, thins the strained film, relaxes each slab's far face, and searches the placings of a few stored endings. It moves a magnetic metal, and some other magnets, only as a whole, and those thin as a usual metal does. For up to three pairs of endings, DFT then relaxes up to 6 Å on each side of the interface, with the rest of the film rigid, and the same atoms of each slab alone. The values are those of the pair with the highest work of separation less the cost of its two cuts, which is the potential's less what the bare slabs gain in DFT. Band edges are the unstrained bulk crystals' in HSE06, plus spin–orbit shifts from r²SCAN in VASP where an element is as heavy as Cu (in a magnet, only with Se, Br, Te or I). They are lined up by the atoms' potentials in each slab's middle, and followed to the interface along any field there. Where a metal's carriers enter r²SCAN's own bands, they are read just behind the relaxed atoms. The crystals were relaxed once beforehand in VASP's r²SCAN+rVV10, and PET-MAD ranked their faces.", "check_against_measurements": {"summary": "The valence offsets were compared with published measurements on 103 pairs, whatever face was measured, and the conduction offsets on 40, many of them derived from measured gaps. They were 0.91 and 0.93 eV off (root mean square). Half of the valence offsets were within 0.38 eV, but 19 missed by over 1 eV, and the worst by 3.9 eV. Sorted afterwards, those with a face that is said to be made neutral by a partly filled plane, or with a warning of a field, did no better than predicting no change, and those with a gap of over 6 eV were about 1.2 eV off. The work and the dipole are unchecked. About a fifth of the library was added after this comparison: most of its magnets, ordered alloys and semimetals, every crystal of over 24 atoms, and those with Pr, Nd or a noble gas.", "properties": {"valence offset": {"bar": "missed, with a mean error in a change of 0.92 eV, against a bar of 0.35 and 1.76 for predicting no change", "least_change_taken_as_resolved": "0.95 eV"}, "conduction offset": {"bar": "missed, with a mean error in a change of 0.70 eV, against a bar of 0.35 and 1.42 for predicting no change", "least_change_taken_as_resolved": "0.95 eV"}}}, "no_result": "The electrons did not reach self-consistency.", "run_times": ["structure search with the learned potential PET-MAD and D3 (155 atoms): 406 s on 16 vCPUs (AMD EPYC).", "r²SCAN+rVV10 potentials and edges of a bulk crystal in our DFT code, 2 runs (5 atoms): 6 to 17 s each on 16 vCPUs (AMD EPYC, Intel Xeon).", "HSE06 band edges of a bulk crystal in our DFT code (5 atoms): 37 s on 16 vCPUs (Intel Xeon).", "HSE06 band edges of a bulk crystal in our DFT code (5 atoms): 19 s on 16 vCPUs (Intel Xeon).", "r²SCAN+rVV10 relaxation of a slab in our DFT code, with no result: 8,184 s on 16 vCPUs (Intel Xeon).", "r²SCAN+rVV10 relaxation of a slab in our DFT code, 4 runs (55 to 155 atoms): 88 to 555 s each on 16 vCPUs (AMD EPYC, Intel Xeon).", "r²SCAN+rVV10 single point of a slab in our DFT code, 4 runs (55 to 155 atoms): 31 to 254 s each on 16 vCPUs (AMD EPYC, Intel Xeon)."]}